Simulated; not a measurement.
{"material": "P2₁/m HfS₃(001) on Pnma K₂SO₄(010)", "family": "junctions of semiconductors and insulators", "design": {"substrate": "K2SO4", "film": "HfS3", "fit": 1}, "method": "One abrupt interface between two stoichiometric slabs in vacuum, at 0 K, with the film strained to the substrate. Indices are on the axes of each space group's standard setting. Each crystal was relaxed beforehand in r²SCAN+rVV10 in VASP. The learned potential PET-MAD ranked its faces and endings, and with D3 chose the arrangement, and but for magnetic metals and some other magnets set the film's thinning and inner displacements and each slab's far face, which DFT holds as they are. r²SCAN+rVV10 in our DFT code (PAW, 480 eV, dipole correction) relaxed up to 6 Å on each side of the interface, and the same atoms of each slab alone, for up to three pairs of endings. The values are those of the pair with the highest work of separation less the cost of its two cuts, which is the potential's less what the bare slabs gain in DFT. Band edges are those of the unstrained bulk crystals in HSE06, plus any spin–orbit shift from r²SCAN in VASP, lined up by the atoms' potentials in each slab's middle, and followed to the interface along any field there.", "check_against_measurements": {"summary": "The valence offsets were compared with published measurements on 103 pairs, whatever face was measured, and the conduction offsets on 40, many of them derived from measured gaps. They were 0.91 and 0.93 eV off (root mean square). Half of the valence offsets were within 0.38 eV, but 19 missed by over 1 eV, and the worst by 3.9 eV. Sorted afterwards, those with a face that is said to be made neutral by a partly filled plane, or with a warning of a field, did no better than predicting no change, and those with a gap of over 6 eV were about 1.2 eV off. The work and the dipole are unchecked. About a fifth of the library was added after this comparison: most of its magnets, ordered alloys and semimetals, every crystal of over 24 atoms, and those with Pr, Nd or a noble gas.", "properties": {"valence offset": {"bar": "missed, with a mean error in a change of 0.92 eV, against a bar of 0.35 and 1.76 for predicting no change", "least_change_taken_as_resolved": "0.95 eV"}, "conduction offset": {"bar": "missed, with a mean error in a change of 0.70 eV, against a bar of 0.35 and 1.42 for predicting no change", "least_change_taken_as_resolved": "0.95 eV"}}}, "warnings": ["Only those faces of K₂SO₄ that have small cells were tried, so it may have one of lower energy.", "Nothing tests how far the two crystals would react in time, or whether this interface could be grown. Other faces, endings or oxygen contents can give very different values."], "substrate": {"formula": "K2SO4", "space_group": "Pnma", "lattice_lengths_A": [7.375, 5.676, 9.922], "face": "(010)", "cells_in_the_ending": 1, "outer_planes_before_relaxing": "O₂, K₄S₂O₄ at 1.2 Å, O₂ at 2.4 Å, O₂ at 2.8 Å", "on_the_relaxed_bare_face": "each element's outermost atom lies at a depth of 0.0 Å for O, 1.0 Å for K and 1.2 Å for S", "hse06_gap_eV": 7.58, "r2scan_rvv10_gap_without_spin_orbit_coupling_eV": 6.41, "spin_orbit_coupling_included": false, "bare_ionisation_energy_eV": 7.56, "bare_electron_affinity_eV": -0.02}, "film": {"formula": "HfS3", "space_group": "P2_1/m", "lattice_lengths_A": [5.096, 3.591, 8.996], "face": "(001)", "cells_in_the_ending": 1, "outer_planes_before_relaxing": "S₂, Hf at 1.6 Å, S at 2.5 Å", "on_the_relaxed_bare_face": "each element's outermost atom lies at a depth of 0.0 Å for S and 1.5 Å for Hf", "note": "The lattice lengths are the unstrained crystal's, and the bare levels the strained film's.", "hse06_gap_eV": 1.94, "r2scan_rvv10_gap_without_spin_orbit_coupling_eV": 1.41, "spin_orbit_coupling_included": true, "bare_ionisation_energy_eV": 6.59, "bare_electron_affinity_eV": 4.65}, "fit": "4 cells of HfS₃(001) on 1 of K₂SO₄(010), with [010] along [100], in 73.2 Å² and 194 atoms; the film is strained by +2.7% and −2.6% in the plane and −0.4% along its normal", "values": {"valence_offset_eV": 0.91, "conduction_offset_eV": -4.74, "work_of_separation_J_per_m2": 0.27, "shortest_distance_across_A": 3.06, "interface_dipole_eV": -0.07, "alignment": "straddling (type I), with the lower conduction edge in HfS₃ and the higher valence edge in HfS₃"}, "standard_errors": {}, "definitions": {"valence_offset_eV": "The film's valence edge less the substrate's.", "conduction_offset_eV": "The film's conduction edge less the substrate's.", "work_of_separation_J_per_m2": "The energy to part the interface into two relaxed slabs, with the film still strained.", "shortest_distance_across_A": "The shortest distance between an atom of the substrate and one of the film.", "interface_dipole_eV": "How far joining raises the film's levels against the substrate's, from where a common vacuum level puts them."}, "search": ["the learned potential PET-MAD, with D3's dispersion, relaxed 32 placings, and has a work of separation of 0.32 J/m² for this one", "K₂SO₄ ends, before relaxing and in one cell of its face, in O₂, K₄S₂O₄ at 1.2 Å, O₂ at 2.4 Å, O₂ at 2.8 Å", "HfS₃ ends, before relaxing and in one cell of its face, in S₂, Hf at 1.6 Å, S at 2.5 Å"], "other_endings": [], "bonding": "shortest distance across 3.06 Å (S–O, the film's atom first); contacts within 1.17 times their covalent radii and 0.7 Å of both atoms' shortest: S–K 6.8 per nm² at 3.47–3.60 Å", "structure": {"cell_A": [[7.375, 0.0, 0.0], [0.0, 9.922, 0.0], [0.0, 0.0, 60.48]], "symbols": "O O K K K K S S O O O O O O O O K K K K S S O O O O O O O O K K K K S S O O O O O O O O K K K K S S O O O O O O O O K K K K S S O O O O O O O O K K K K S S O O O O O O O O K K K K S S O O O O O O S S Hf S S Hf S S S S Hf S S Hf S S S S Hf S S Hf S S S S Hf S S Hf S S S S Hf S S Hf S S S S Hf S S Hf S S S S Hf S S Hf S S S S Hf S S Hf S S S S Hf S S Hf S S S S Hf S S Hf S S S S Hf S S Hf S S S S Hf S S Hf S S", "substrate_atoms": 98, "positions_from_the_learned_potential_A": [[6.07, 3.62, 7.65], [2.38, 1.35, 7.66], [3.6, 6.93, 8.98], [7.28, 7.96, 8.99], [1.3, 3.71, 8.66], [4.98, 1.24, 8.66], [1.79, 0.66, 8.81], [5.48, 4.3, 8.81], [2.24, 9.16, 8.87], [5.93, 5.72, 8.86], [0.31, 0.71, 8.78], [4.0, 4.25, 8.78], [2.26, 1.34, 10.06], [5.95, 3.62, 10.06], [5.1, 8.53, 10.41], [1.42, 6.36, 10.41], [3.81, 2.97, 11.65], [0.12, 2.0, 11.65], [6.14, 5.85, 11.7], [2.45, 9.03, 11.7], [5.65, 9.16, 11.64], [1.96, 5.72, 11.64], [5.21, 0.65, 11.68], [1.52, 4.31, 11.68], [7.12, 9.06, 11.64], [3.44, 5.82, 11.64], [1.42, 6.43, 12.83], [5.1, 8.45, 12.83], [5.93, 3.48, 13.31], [2.24, 1.48, 13.31], [3.6, 6.96, 14.52], [7.29, 7.92, 14.52], [1.25, 4.07, 14.52], [4.94, 0.9, 14.52], [1.72, 0.79, 14.52], [5.41, 4.17, 14.52], [2.21, 9.32, 14.52], [5.9, 5.57, 14.52], [0.25, 0.83, 14.52], [3.93, 4.13, 14.52], [2.24, 1.48, 15.73], [5.93, 3.48, 15.73], [5.14, 8.44, 16.15], [1.45, 6.44, 16.15], [3.78, 2.96, 17.36], [0.09, 2.0, 17.36], [6.12, 5.86, 17.36], [2.44, 9.03, 17.36], [5.66, 9.13, 17.36], [1.97, 5.76, 17.36], [5.17, 0.61, 17.36], [1.48, 4.35, 17.36], [7.13, 9.09, 17.36], [3.44, 5.79, 17.36], [1.45, 6.44, 18.57], [5.14, 8.44, 18.57], [5.93, 3.48, 18.99], [2.24, 1.48, 18.99], [3.6, 6.96, 20.2], [7.29, 7.92, 20.2], [1.25, 4.07, 20.2], [4.94, 0.9, 20.2], [1.72, 0.79, 20.2], [5.41, 4.17, 20.2], [2.21, 9.32, 20.2], [5.9, 5.57, 20.2], [0.25, 0.83, 20.2], [3.93, 4.13, 20.2], [2.24, 1.48, 21.4], [5.93, 3.48, 21.4], [5.1, 8.45, 21.89], [1.42, 6.44, 21.89], [3.81, 2.96, 23.06], [0.12, 1.99, 23.06], [6.15, 5.9, 23.01], [2.45, 9.0, 23.03], [5.66, 9.15, 23.08], [1.98, 5.74, 23.07], [5.21, 0.64, 23.05], [1.52, 4.33, 23.04], [7.13, 9.04, 23.06], [3.46, 5.83, 23.04], [1.47, 6.38, 24.31], [5.13, 8.5, 24.32], [5.96, 3.65, 24.53], [2.27, 1.33, 24.58], [3.61, 6.95, 25.88], [7.3, 7.93, 25.83], [1.32, 3.79, 25.99], [4.98, 1.19, 26.06], [1.78, 0.69, 25.85], [5.48, 4.28, 25.8], [2.25, 9.2, 25.86], [5.93, 5.7, 25.81], [0.3, 0.73, 25.85], [4.0, 4.23, 25.82], [2.35, 1.43, 26.98], [6.07, 3.55, 26.92], [6.04, 9.62, 52.81], [6.04, 2.59, 52.83], [0.51, 3.63, 51.3], [0.51, 1.14, 50.35], [6.04, 3.62, 49.47], [6.04, 1.14, 48.52], [0.51, 2.18, 47.0], [0.51, 0.11, 47.0], [6.04, 3.52, 43.94], [6.05, 1.45, 43.95], [0.51, 2.48, 42.42], [0.51, 9.92, 41.47], [6.04, 2.48, 40.59], [6.04, 9.92, 39.64], [0.51, 1.03, 38.11], [0.51, 3.92, 38.11], [6.04, 2.37, 35.05], [6.05, 0.3, 35.06], [0.51, 1.33, 33.53], [0.5, 3.81, 32.6], [6.04, 1.33, 31.71], [6.03, 3.81, 30.76], [0.5, 9.81, 29.25], [0.51, 2.77, 29.28], [6.04, 4.66, 52.81], [6.04, 7.55, 52.83], [0.51, 8.59, 51.3], [0.51, 6.11, 50.35], [6.04, 8.58, 49.47], [6.04, 6.1, 48.52], [0.51, 7.14, 47.0], [0.51, 5.07, 47.0], [6.04, 8.48, 43.94], [6.05, 6.41, 43.95], [0.51, 7.44, 42.42], [0.51, 4.96, 41.47], [6.04, 7.44, 40.59], [6.04, 4.96, 39.64], [0.51, 5.99, 38.11], [0.51, 8.88, 38.11], [6.04, 7.33, 35.05], [6.05, 5.26, 35.06], [0.51, 6.29, 33.53], [0.52, 8.77, 32.58], [6.04, 6.29, 31.71], [6.04, 8.77, 30.77], [0.52, 4.84, 29.24], [0.51, 7.73, 29.21], [2.35, 9.62, 52.81], [2.36, 2.59, 52.83], [4.2, 3.63, 51.3], [4.2, 1.14, 50.35], [2.35, 3.62, 49.47], [2.35, 1.14, 48.52], [4.19, 2.18, 47.0], [4.2, 0.11, 47.0], [2.35, 3.52, 43.94], [2.36, 1.45, 43.95], [4.2, 2.48, 42.42], [4.2, 9.92, 41.47], [2.35, 2.48, 40.59], [2.35, 9.92, 39.64], [4.19, 1.03, 38.11], [4.2, 3.92, 38.11], [2.35, 2.37, 35.05], [2.36, 0.3, 35.06], [4.2, 1.33, 33.53], [4.2, 3.81, 32.6], [2.35, 1.32, 31.71], [2.35, 3.81, 30.78], [4.21, 9.81, 29.24], [4.17, 2.78, 29.27], [2.35, 4.66, 52.81], [2.36, 7.55, 52.83], [4.2, 8.59, 51.3], [4.2, 6.11, 50.35], [2.35, 8.58, 49.47], [2.35, 6.1, 48.52], [4.19, 7.14, 47.0], [4.2, 5.07, 47.0], [2.35, 8.48, 43.94], [2.36, 6.41, 43.95], [4.2, 7.44, 42.42], [4.2, 4.96, 41.47], [2.35, 7.44, 40.59], [2.35, 4.96, 39.64], [4.19, 5.99, 38.11], [4.2, 8.88, 38.11], [2.35, 7.33, 35.05], [2.36, 5.26, 35.06], [4.2, 6.29, 33.53], [4.2, 8.77, 32.58], [2.35, 6.3, 31.71], [2.35, 8.78, 30.76], [4.18, 4.84, 29.26], [4.21, 7.74, 29.2]], "relaxed_positions_A": [[6.07, 3.62, 7.65], [2.38, 1.35, 7.66], [3.6, 6.93, 8.98], [7.28, 7.96, 8.99], [1.3, 3.71, 8.66], [4.98, 1.24, 8.66], [1.79, 0.66, 8.81], [5.48, 4.3, 8.81], [2.24, 9.16, 8.87], [5.93, 5.72, 8.86], [0.31, 0.71, 8.78], [4.0, 4.25, 8.78], [2.26, 1.34, 10.06], [5.95, 3.62, 10.06], [5.1, 8.53, 10.41], [1.42, 6.36, 10.41], [3.81, 2.97, 11.65], [0.12, 2.0, 11.65], [6.14, 5.85, 11.7], [2.45, 9.03, 11.7], [5.65, 9.16, 11.64], [1.96, 5.72, 11.64], [5.21, 0.65, 11.68], [1.52, 4.31, 11.68], [7.12, 9.06, 11.64], [3.44, 5.82, 11.64], [1.42, 6.43, 12.83], [5.1, 8.45, 12.83], [5.93, 3.48, 13.31], [2.24, 1.48, 13.31], [3.6, 6.96, 14.52], [7.29, 7.92, 14.52], [1.25, 4.07, 14.52], [4.94, 0.9, 14.52], [1.72, 0.79, 14.52], [5.41, 4.17, 14.52], [2.21, 9.32, 14.52], [5.9, 5.57, 14.52], [0.25, 0.83, 14.52], [3.93, 4.13, 14.52], [2.24, 1.48, 15.73], [5.93, 3.48, 15.73], [5.14, 8.44, 16.15], [1.45, 6.44, 16.15], [3.78, 2.96, 17.36], [0.09, 2.0, 17.36], [6.12, 5.86, 17.36], [2.44, 9.03, 17.36], [5.66, 9.13, 17.36], [1.97, 5.76, 17.36], [5.17, 0.61, 17.36], [1.48, 4.35, 17.36], [7.13, 9.09, 17.36], [3.44, 5.79, 17.36], [1.45, 6.44, 18.57], [5.14, 8.44, 18.57], [5.93, 3.48, 18.99], [2.24, 1.48, 18.99], [3.6, 6.96, 20.2], [7.29, 7.92, 20.2], [1.25, 4.07, 20.2], [4.94, 0.9, 20.2], [1.72, 0.79, 20.2], [5.41, 4.17, 20.2], [2.21, 9.32, 20.2], [5.9, 5.57, 20.2], [0.25, 0.83, 20.2], [3.93, 4.13, 20.2], [2.24, 1.48, 21.4], [5.93, 3.48, 21.4], [5.1, 8.45, 21.9], [1.42, 6.44, 21.89], [3.8, 2.96, 23.05], [0.12, 2.0, 23.05], [6.15, 5.88, 23.0], [2.45, 9.01, 23.03], [5.65, 9.15, 23.09], [1.98, 5.74, 23.08], [5.21, 0.64, 23.05], [1.53, 4.32, 23.04], [7.13, 9.05, 23.08], [3.45, 5.83, 23.06], [1.46, 6.37, 24.32], [5.12, 8.52, 24.32], [5.95, 3.64, 24.54], [2.26, 1.33, 24.59], [3.61, 6.95, 25.83], [7.3, 7.93, 25.79], [1.31, 3.8, 25.92], [4.98, 1.18, 25.98], [1.78, 0.69, 25.86], [5.48, 4.28, 25.8], [2.25, 9.2, 25.88], [5.93, 5.7, 25.81], [0.29, 0.72, 25.86], [4.0, 4.22, 25.84], [2.34, 1.45, 26.99], [6.07, 3.55, 26.93], [6.04, 9.63, 52.83], [6.05, 2.6, 52.84], [0.51, 3.63, 51.31], [0.51, 1.15, 50.36], [6.04, 3.63, 49.48], [6.04, 1.15, 48.54], [0.51, 2.18, 47.02], [0.52, 0.11, 47.01], [6.04, 3.53, 43.95], [6.05, 1.45, 43.97], [0.51, 2.48, 42.44], [0.51, 9.93, 41.49], [6.04, 2.48, 40.6], [6.04, 9.92, 39.65], [0.51, 1.04, 38.13], [0.52, 3.93, 38.13], [6.04, 2.38, 35.07], [6.05, 0.31, 35.08], [0.51, 1.34, 33.55], [0.5, 3.82, 32.6], [6.04, 1.33, 31.71], [6.04, 3.82, 30.74], [0.51, 9.82, 29.22], [0.51, 2.76, 29.28], [6.04, 4.67, 52.83], [6.05, 7.56, 52.84], [0.51, 8.59, 51.31], [0.51, 6.11, 50.36], [6.04, 8.59, 49.48], [6.04, 6.11, 48.54], [0.51, 7.15, 47.02], [0.52, 5.07, 47.01], [6.04, 8.49, 43.95], [6.05, 6.41, 43.97], [0.51, 7.44, 42.44], [0.51, 4.96, 41.49], [6.04, 7.44, 40.6], [6.04, 4.96, 39.65], [0.51, 6.0, 38.13], [0.52, 8.89, 38.13], [6.04, 7.34, 35.07], [6.05, 5.27, 35.08], [0.51, 6.3, 33.55], [0.52, 8.78, 32.58], [6.04, 6.3, 31.7], [6.05, 8.77, 30.75], [0.53, 4.84, 29.21], [0.51, 7.73, 29.2], [2.35, 9.63, 52.83], [2.36, 2.6, 52.84], [4.2, 3.63, 51.31], [4.2, 1.15, 50.36], [2.36, 3.63, 49.48], [2.36, 1.15, 48.54], [4.2, 2.18, 47.02], [4.21, 0.11, 47.01], [2.35, 3.53, 43.95], [2.36, 1.45, 43.97], [4.2, 2.48, 42.44], [4.2, 9.93, 41.49], [2.36, 2.48, 40.6], [2.36, 9.92, 39.65], [4.2, 1.04, 38.13], [4.21, 3.93, 38.13], [2.35, 2.38, 35.07], [2.36, 0.31, 35.08], [4.2, 1.34, 33.55], [4.21, 3.82, 32.6], [2.36, 1.33, 31.71], [2.36, 3.82, 30.77], [4.22, 9.82, 29.22], [4.18, 2.78, 29.25], [2.35, 4.67, 52.83], [2.36, 7.56, 52.84], [4.2, 8.59, 51.31], [4.2, 6.11, 50.36], [2.36, 8.59, 49.48], [2.36, 6.11, 48.54], [4.2, 7.15, 47.02], [4.21, 5.07, 47.01], [2.35, 8.49, 43.95], [2.36, 6.41, 43.97], [4.2, 7.44, 42.44], [4.2, 4.96, 41.49], [2.36, 7.44, 40.6], [2.36, 4.96, 39.65], [4.2, 6.0, 38.13], [4.21, 8.89, 38.13], [2.35, 7.34, 35.07], [2.36, 5.27, 35.08], [4.2, 6.3, 33.55], [4.2, 8.78, 32.58], [2.36, 6.3, 31.71], [2.36, 8.78, 30.74], [4.19, 4.85, 29.23], [4.21, 7.74, 29.19]], "largest_force_eV_per_A": 0.078}, "run_times": ["structure search with the learned potential PET-MAD and D3 (194 atoms): 394 s on 16 vCPUs (Intel Xeon).", "r²SCAN+rVV10 potentials and edges of a bulk crystal in our DFT code, 2 runs (8 to 28 atoms): 7 to 11 s each on 16 vCPUs (AMD EPYC, Intel Xeon).", "HSE06 band edges of a bulk crystal in our DFT code (28 atoms): 6 s on 60 vCPUs (AMD EPYC).", "HSE06 band edges of a bulk crystal in our DFT code (8 atoms): 13 s on 16 vCPUs (Intel Xeon).", "r²SCAN+rVV10 relaxation of a slab in our DFT code, 3 runs (96 to 194 atoms): 93 to 909 s each on 16 vCPUs (Intel Xeon).", "r²SCAN+rVV10 single point of a slab in our DFT code, 3 runs (96 to 194 atoms): 91 to 356 s each on 16 vCPUs (Intel Xeon)."]}